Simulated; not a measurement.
{"formula": "TlScP2S6", "space_group": "Fdd2", "property": "Bader charges", "method": {"name": "r²SCAN+rVV10, with Bader's analysis of the density", "program": "our DFT code", "known_error": "In our tests on over 100 crystals, our DFT code's and VASP's mean charges of an element differed by 0.01 e in the median, and by about 0.3 e at most, in perchlorates, where our DFT code's match a calculation with all the electrons."}, "notes": ["A Bader charge is not an oxidation state: in a salt it's usually smaller, and in an alloy it also counts how the atoms share the space.", "Our own script averages the atoms' charges, and gives any maximum of the density on a bond between two like atoms of a non-metal or metalloid to those atoms.", "The values leave out spin–orbit coupling.", "The remaining notes are on the crystal's structure and ground state.", "The gap in r²SCAN+rVV10 is typically 20 to 30% too narrow, by our tests."], "values": {"mean_charges_e": {"Tl": 0.65, "Sc": 1.86, "P": 1.32, "S": -0.86}, "mean_basin_volumes_Å3": {"Tl": 31.4, "Sc": 10.2, "P": 11.1, "S": 32.4}}, "structure": {"cell": {"a": 9.099, "b": 10.906, "c": 22.124}, "sites": [["Tl", "8a", 0, 0, 0], ["Sc", "8a", 0, 0, 0.3419], ["P", "16b", 0.1003, 0.4379, 0.6792], ["S", "16b", 0.0147, 0.2365, 0.3605], ["S", "16b", 0.032, 0.2634, 0.6659], ["S", "16b", 0.0523, 0.2145, 0.511]], "relaxed_in": "r²SCAN+rVV10", "starting_structure": "a guess, made by putting other elements into another crystal's structure, and relaxing or resizing it with learned potentials"}, "ground_state": {"method": "r²SCAN+rVV10", "program": "our DFT code", "energy_above_hull_meV_per_atom": 2, "magnetic_order": "none"}, "notes_on_the_results": {"notes": ["The basins leave out 6% of the cell, where the density is under 0.001 electrons per bohr³."]}, "run_times": {"this_property": ["Our DFT code, r²SCAN+rVV10 single point with Bader charges (20 atoms, 64 k-points): 26 s on 16 vCPUs (Intel Xeon)."]}}